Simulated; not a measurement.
{"material": "Pm-3m ThTe(110) on Pnma LaYO₃(110)", "family": "metals on semiconductors and insulators", "design": {"substrate": "LaYO3", "film": "ThTe", "fit": 1}, "method": "One abrupt interface between two stoichiometric slabs in vacuum, at 0 K, with the film strained to the substrate. Indices are on the axes of each space group's standard setting. Each crystal was relaxed beforehand in r²SCAN+rVV10 in VASP. The learned potential PET-MAD ranked its faces and endings, and with D3 chose the arrangement, and but for magnetic metals and some other magnets set the film's thinning and inner displacements and each slab's far face, which DFT holds as they are. r²SCAN+rVV10 in our DFT code (PAW, 480 eV, dipole correction) relaxed up to 6 Å on each side of the interface, and the same atoms of each slab alone, for up to three pairs of endings. The values are those of the pair with the highest work of separation less the cost of its two cuts, which is the potential's less what the bare slabs gain in DFT. Band edges are those of the unstrained bulk crystals in HSE06, plus any spin–orbit shift from r²SCAN in VASP, lined up by the atoms' potentials in each slab's middle, and followed to the interface along any field there.", "check_against_measurements": {"summary": "The barriers were compared with published measurements on 249 pairs, whatever face was measured and with a pair's two barriers related by its measured gap, and were 0.45 eV off for electrons and 0.53 for holes (root mean square), with the largest misses on wide gaps. Their differences between two substrates under one metal beat predicting none, though for electrons only narrowly without the gaps of over 5 eV, but those between two metals on one substrate didn't: they were 0.44 eV off against 0.38, though 70% of those measured at 0.2 eV or more had the right sign. The works were compared with those of 62 pairs, mostly from liquid drops on ceramics or glass and then raised by 28% (the median by which the solid metals' calculated surface energies exceed their liquids' measured surface tensions), and were 0.76 J/m² too high on average, most of all on nitrides, SiC and diamond, and their differences were worse than predicting none (1.04 against 0.54 J/m²). The dipole is unchecked. Where two metals' barriers were calculated to differ by 0.65 eV or more, the measured difference was typically a third of that, so a ranking of metals is the calculation's, and may not hold in real contacts. The 25 electron barriers that were calculated at 0.6 eV or less, with 1.5 eV or more for holes, were 0.5 eV too low on average. About a fifth of the library was added after this comparison: most of its magnets, ordered alloys and semimetals, every crystal of over 24 atoms, and those with Pr, Nd or a noble gas. Eleven electron barriers with those metals, seven of them Cr's, were then 0.77 eV off, or 0.43 without Cr on BN, which was 2.2 eV too low. Three more were stopped unfinished.", "properties": {"electron barrier": {"bar": "missed, with an error in a change of substrate of 0.63 eV, against a bar of 0.40 and 1.31 for predicting no change", "least_change_taken_as_resolved": "0.65 eV"}, "hole barrier": {"bar": "missed, with an error in a change of substrate of 0.80 eV, against a bar of 0.40 and 1.71 for predicting no change", "least_change_taken_as_resolved": "0.8 eV"}}, "failed": {"a barrier's change between two metals on one substrate": "an error of 0.44 eV, against a bar of 0.40 and 0.38 for predicting no change", "work of separation": "an error in a change of 1.04 J/m², against a bar of 0.45 and 0.54 for predicting no change"}}, "known_limit": "An outer plane is only partly filled on LaYO₃(110) (which keeps O₂ of a plane of LaO₃). Such a face's bare levels may be far from a real surface's, and so may the line-up where the crystals hardly bond. Against measurements of liquid metals on crystals with a gap, this method's works of separation did worse than predicting no change. They are those of ideal, clean faces, and can be many times the measured ones, above all on diamond, SiC and nitrides.", "warnings": ["Nothing tests whether the two crystals would react, or whether this interface could be grown. Other faces, endings or oxygen contents can give very different values."], "caution": "Some of these results are doubtful; see the notes after them.", "substrate": {"formula": "LaYO3", "space_group": "Pnma", "lattice_lengths_A": [6.075, 8.487, 5.868], "face": "(110)", "cells_in_the_ending": 1, "outer_planes_before_relaxing": "La, O₂ at 0.4 Å, O at 0.9 Å, Y₂ at 1.5 Å", "hse06_gap_eV": 6.36, "r2scan_rvv10_gap_without_spin_orbit_coupling_eV": 4.99, "spin_orbit_coupling_included": true, "bare_ionisation_energy_eV": 5.28, "bare_electron_affinity_eV": -1.08}, "film": {"formula": "ThTe", "space_group": "Pm-3m", "lattice_lengths_A": [3.852, 3.852, 3.852], "face": "(110)", "cells_in_the_ending": 1, "outer_planes_before_relaxing": "ThTe, ThTe at 2.7 Å", "note": "The lattice lengths are the unstrained crystal's, and the bare levels the strained film's.", "bare_work_function_eV": 2.64}, "fit": "6 cells of ThTe(110) on 2 of LaYO₃(110), with [1-10] along [1-10], in 122.5 Å² and 220 atoms; the film is strained by +1.6% and −4.2% in the plane and +1.5% along its normal", "values": {"electron_barrier_eV": 1.75, "hole_barrier_eV": 4.6, "work_of_separation_J_per_m2": 1.54, "shortest_distance_across_A": 2.22, "interface_dipole_eV": 1.97}, "standard_errors": {"electron_barrier_eV": 0.05, "hole_barrier_eV": 0.05, "interface_dipole_eV": 0.05}, "definitions": {"electron_barrier_eV": "The substrate's conduction edge less the Fermi level.", "hole_barrier_eV": "The Fermi level less the substrate's valence edge.", "work_of_separation_J_per_m2": "The energy to part the interface into two relaxed slabs, with the film still strained.", "shortest_distance_across_A": "The shortest distance between an atom of the substrate and one of the film.", "interface_dipole_eV": "How far joining raises the film's levels against the substrate's, from where a common vacuum level puts them.", "standard_errors": "Rough allowances for tied endings, a field in a slab, charge in r²SCAN's bands or a semimetal's gap on the k-mesh. They aren't statistical, and leave out the method's own error."}, "search": ["the learned potential PET-MAD, with D3's dispersion, relaxed 32 placings, and has a work of separation of 1.58 J/m² for this one", "LaYO₃ ends, before relaxing and in one cell of its face, in La, O₂ at 0.4 Å, O at 0.9 Å, Y₂ at 1.5 Å", "ThTe ends, before relaxing and in one cell of its face, in ThTe, ThTe at 2.7 Å"], "other_endings": [], "bonding": "shortest distance across 2.22 Å (Th–O, the film's atom first); contacts within 1.17 times their covalent radii and 0.7 Å of both atoms' shortest: Th–O 5.7 per nm² at 2.22–2.54 Å, Te–Y 5.7 per nm² at 3.00–3.83 Å, Te–La 2.4 per nm² at 3.01–3.41 Å", "structure": {"cell_A": [[0.0, 10.437, 0.0], [-11.735, 0.0, 0.0], [0.0, 0.0, 48.0]], "symbols": "La O O O Y Y O O La O O La O O Y Y O O La O O La O O Y Y O O La O O La O O Y Y O O La O O La O O Y Y O O La O O La O O Y Y O O La O O La O O Y Y O O La O O La O O Y Y O O O La La O O O Y Y O O La O O La O O Y Y O O La O O La O O Y Y O O La O O La O O Y Y O O La O O La O O Y Y O O La O O La O O Y Y O O La O O La O O Y Y O O La O O La O O Y Y O O O La Th Te Th Te Th Te Th Te Th Te Th Te Th Te Th Te Th Te Th Te Th Te Th Te Th Te Th Te Th Te Th Te Th Te Th Te Th Te Th Te Th Te Th Te Th Te Th Te Th Te Th Te Th Te Th Te Th Te Th Te", "substrate_atoms": 160, "positions_from_the_learned_potential_A": [[-5.87, 0.41, 7.43], [-4.89, 8.81, 7.75], [-2.14, 0.08, 7.84], [-0.75, 2.58, 8.12], [-2.75, 2.03, 8.81], [-5.81, 7.21, 8.84], [-4.65, 0.8, 9.36], [-3.67, 3.8, 9.7], [-3.14, 9.2, 9.59], [-0.92, 5.61, 10.01], [-4.12, 7.03, 10.07], [-11.73, 3.44, 10.16], [-0.82, 8.65, 10.18], [-1.83, 1.31, 10.59], [-5.87, 0.15, 11.22], [-2.88, 5.4, 11.06], [-4.07, 9.46, 11.78], [-5.13, 2.08, 12.13], [-5.77, 7.22, 12.19], [-1.82, 3.84, 12.35], [-4.67, 5.17, 12.49], [-2.85, 1.76, 12.68], [-2.17, 6.89, 12.7], [-1.13, 10.0, 13.01], [-2.93, 8.84, 13.63], [-5.87, 3.62, 13.63], [-4.74, 7.68, 14.25], [-3.7, 0.34, 14.57], [-3.03, 5.52, 14.62], [-1.13, 2.06, 14.8], [-4.06, 3.41, 14.93], [-0.09, 10.39, 15.11], [-0.76, 5.13, 15.16], [-1.81, 8.23, 15.48], [-5.87, 7.07, 16.1], [-2.93, 1.85, 16.1], [-4.06, 5.91, 16.72], [-5.1, 9.01, 17.04], [-5.77, 3.75, 17.09], [-1.81, 0.29, 17.27], [-4.74, 1.64, 17.4], [-2.84, 8.62, 17.58], [-2.17, 3.37, 17.63], [-1.13, 6.47, 17.95], [-2.93, 5.3, 18.57], [-5.87, 0.08, 18.57], [-4.74, 4.14, 19.19], [-3.7, 7.24, 19.51], [-3.03, 1.99, 19.56], [-1.13, 8.96, 19.74], [-4.06, 10.31, 19.87], [-0.09, 6.85, 20.05], [-0.76, 1.6, 20.1], [-1.81, 4.7, 20.42], [-5.87, 3.54, 21.04], [-2.93, 8.75, 21.04], [-4.2, 2.2, 21.73], [-5.09, 5.43, 22.08], [-5.8, 0.21, 22.0], [-1.73, 7.27, 22.29], [-4.68, 8.66, 22.49], [-2.8, 5.2, 22.53], [-2.15, 10.24, 22.58], [-1.0, 2.72, 22.89], [-2.87, 1.72, 23.39], [-5.82, 7.02, 23.59], [-4.65, 0.78, 24.53], [-3.55, 3.6, 24.45], [-2.85, 8.9, 24.52], [-1.28, 5.35, 24.54], [-3.86, 6.76, 24.7], [-0.12, 3.32, 24.97], [-0.58, 8.69, 24.98], [-1.8, 0.98, 25.32], [-6.0, 10.12, 25.9], [-3.01, 5.18, 25.96], [-4.01, 9.49, 26.77], [-4.77, 3.78, 26.88], [-1.78, 3.51, 26.87], [-3.37, 1.73, 26.77], [-11.73, 0.41, 7.43], [-10.76, 8.81, 7.75], [-8.01, 0.08, 7.84], [-6.62, 2.58, 8.12], [-8.62, 2.03, 8.81], [-11.68, 7.21, 8.84], [-10.52, 0.8, 9.36], [-9.54, 3.8, 9.7], [-9.0, 9.2, 9.59], [-6.78, 5.61, 10.01], [-9.98, 7.03, 10.07], [-5.86, 3.44, 10.16], [-6.68, 8.65, 10.18], [-7.7, 1.31, 10.59], [-0.01, 0.15, 11.22], [-8.75, 5.4, 11.06], [-9.94, 9.46, 11.78], [-11.0, 2.08, 12.13], [-11.63, 7.22, 12.19], [-7.69, 3.84, 12.35], [-10.53, 5.17, 12.49], [-8.72, 1.76, 12.68], [-8.04, 6.89, 12.7], [-6.99, 10.0, 13.01], [-8.8, 8.84, 13.63], [0.0, 3.62, 13.63], [-10.61, 7.68, 14.25], [-9.56, 0.34, 14.57], [-8.89, 5.52, 14.62], [-6.99, 2.06, 14.8], [-9.93, 3.41, 14.93], [-5.96, 10.39, 15.11], [-6.63, 5.13, 15.16], [-7.68, 8.23, 15.48], [0.0, 7.07, 16.1], [-8.8, 1.85, 16.1], [-9.93, 5.91, 16.72], [-10.97, 9.01, 17.04], [-11.64, 3.75, 17.09], [-7.68, 0.29, 17.27], [-10.61, 1.64, 17.4], [-8.71, 8.62, 17.58], [-8.04, 3.37, 17.63], [-6.99, 6.47, 17.95], [-8.8, 5.3, 18.57], [0.0, 0.08, 18.57], [-10.61, 4.14, 19.19], [-9.56, 7.24, 19.51], [-8.89, 1.99, 19.56], [-6.99, 8.96, 19.74], [-9.93, 10.31, 19.87], [-5.96, 6.85, 20.05], [-6.63, 1.6, 20.1], [-7.68, 4.7, 20.42], [0.0, 3.54, 21.04], [-8.8, 8.75, 21.04], [-9.98, 2.32, 21.71], [-11.0, 5.45, 22.06], [-11.63, 0.24, 22.06], [-7.53, 7.19, 22.08], [-10.56, 8.6, 22.45], [-8.66, 5.2, 22.48], [-8.09, 10.29, 22.6], [-7.09, 2.96, 22.79], [-8.8, 1.79, 23.44], [-11.69, 6.95, 23.66], [-10.52, 0.72, 24.43], [-9.36, 3.58, 24.95], [-9.09, 8.97, 24.47], [-6.92, 5.32, 24.54], [-9.55, 6.68, 24.41], [-5.88, 3.26, 24.71], [-6.86, 8.54, 24.86], [-7.39, 1.28, 25.24], [-0.02, 10.42, 26.22], [-8.55, 5.45, 25.91], [-9.6, 9.87, 26.9], [-11.23, 2.18, 27.01], [-7.75, 4.0, 27.56], [-8.9, 1.96, 26.85], [-7.15, 3.88, 40.19], [-9.1, 6.49, 40.57], [-7.14, 6.48, 37.66], [-9.1, 3.87, 37.62], [-7.13, 3.87, 34.9], [-9.09, 6.48, 34.9], [-7.09, 6.57, 31.95], [-9.06, 3.93, 32.47], [-9.09, 4.87, 29.56], [-11.08, 6.2, 27.39], [-7.15, 9.1, 40.19], [-9.1, 1.27, 40.57], [-7.14, 1.26, 37.66], [-9.1, 9.09, 37.62], [-7.13, 9.09, 34.9], [-9.09, 1.26, 34.9], [-7.25, 1.34, 31.94], [-9.03, 9.12, 32.19], [-9.4, 9.02, 28.95], [-9.65, 1.69, 29.78], [-11.06, 3.88, 40.19], [-1.28, 6.49, 40.57], [-11.05, 6.48, 37.66], [-1.27, 3.87, 37.62], [-11.05, 3.87, 34.9], [-1.27, 6.48, 34.9], [-10.96, 6.54, 32.2], [-1.14, 3.85, 32.0], [-0.51, 3.46, 28.69], [-3.03, 5.74, 29.02], [-11.06, 9.1, 40.19], [-1.28, 1.27, 40.57], [-11.05, 1.26, 37.66], [-1.27, 9.09, 37.62], [-11.05, 9.09, 34.9], [-1.27, 1.26, 34.9], [-11.17, 1.14, 32.29], [-1.29, 9.05, 32.4], [-0.85, 7.96, 29.53], [-1.81, 0.61, 29.31], [-3.24, 3.88, 40.19], [-5.19, 6.49, 40.57], [-3.23, 6.48, 37.66], [-5.18, 3.87, 37.62], [-3.22, 3.87, 34.9], [-5.18, 6.48, 34.9], [-3.17, 6.44, 32.15], [-5.21, 3.86, 32.01], [-5.81, 4.17, 28.76], [-6.9, 7.18, 28.4], [-3.24, 9.1, 40.19], [-5.19, 1.27, 40.57], [-3.23, 1.26, 37.66], [-5.18, 9.09, 37.62], [-3.22, 9.09, 34.9], [-5.18, 1.26, 34.9], [-3.21, 1.29, 32.2], [-5.09, 9.13, 32.03], [-4.14, 8.81, 28.88], [-6.14, 0.93, 28.79]], "relaxed_positions_A": [[-5.87, 0.41, 7.43], [-4.89, 8.81, 7.75], [-2.14, 0.08, 7.84], [-0.75, 2.58, 8.12], [-2.75, 2.03, 8.81], [-5.81, 7.21, 8.84], [-4.65, 0.8, 9.36], [-3.67, 3.8, 9.7], [-3.14, 9.2, 9.59], [-0.92, 5.61, 10.01], [-4.12, 7.03, 10.07], [-11.73, 3.44, 10.16], [-0.82, 8.65, 10.18], [-1.83, 1.31, 10.59], [-5.87, 0.15, 11.22], [-2.88, 5.4, 11.06], [-4.07, 9.46, 11.78], [-5.13, 2.08, 12.13], [-5.77, 7.22, 12.19], [-1.82, 3.84, 12.35], [-4.67, 5.17, 12.49], [-2.85, 1.76, 12.68], [-2.17, 6.89, 12.7], [-1.13, 10.0, 13.01], [-2.93, 8.84, 13.63], [-5.87, 3.62, 13.63], [-4.74, 7.68, 14.25], [-3.7, 0.34, 14.57], [-3.03, 5.52, 14.62], [-1.13, 2.06, 14.8], [-4.06, 3.41, 14.93], [-0.09, 10.39, 15.11], [-0.76, 5.13, 15.16], [-1.81, 8.23, 15.48], [-5.87, 7.07, 16.1], [-2.93, 1.85, 16.1], [-4.06, 5.91, 16.72], [-5.1, 9.01, 17.04], [-5.77, 3.75, 17.09], [-1.81, 0.29, 17.27], [-4.74, 1.64, 17.4], [-2.84, 8.62, 17.58], [-2.17, 3.37, 17.63], [-1.13, 6.47, 17.95], [-2.93, 5.3, 18.57], [-5.87, 0.08, 18.57], [-4.74, 4.14, 19.19], [-3.7, 7.24, 19.51], [-3.03, 1.99, 19.56], [-1.13, 8.96, 19.74], [-4.06, 10.31, 19.87], [-0.09, 6.85, 20.05], [-0.76, 1.6, 20.1], [-1.81, 4.7, 20.42], [-5.87, 3.54, 21.04], [-2.93, 8.75, 21.04], [-4.17, 2.24, 21.69], [-5.1, 5.45, 22.02], [-5.79, 0.21, 22.05], [-1.69, 7.27, 22.22], [-4.7, 8.63, 22.41], [-2.81, 5.21, 22.54], [-2.2, 10.26, 22.56], [-1.04, 2.72, 22.85], [-2.91, 1.74, 23.43], [-5.82, 7.02, 23.58], [-4.71, 0.74, 24.46], [-3.59, 3.64, 24.42], [-2.88, 8.93, 24.56], [-1.3, 5.35, 24.49], [-3.85, 6.76, 24.63], [-0.13, 3.33, 24.94], [-0.61, 8.74, 24.87], [-1.83, 1.0, 25.32], [-6.02, 10.13, 25.96], [-3.03, 5.2, 25.96], [-4.01, 9.55, 26.77], [-4.75, 3.8, 26.88], [-1.73, 3.57, 26.8], [-3.31, 1.75, 26.91], [-11.73, 0.41, 7.43], [-10.76, 8.81, 7.75], [-8.01, 0.08, 7.84], [-6.62, 2.58, 8.12], [-8.62, 2.03, 8.81], [-11.68, 7.21, 8.84], [-10.52, 0.8, 9.36], [-9.54, 3.8, 9.7], [-9.0, 9.2, 9.59], [-6.78, 5.61, 10.01], [-9.98, 7.03, 10.07], [-5.86, 3.44, 10.16], [-6.68, 8.65, 10.18], [-7.7, 1.31, 10.59], [-0.01, 0.15, 11.22], [-8.75, 5.4, 11.06], [-9.94, 9.46, 11.78], [-11.0, 2.08, 12.13], [-11.63, 7.22, 12.19], [-7.69, 3.84, 12.35], [-10.53, 5.17, 12.49], [-8.72, 1.76, 12.68], [-8.04, 6.89, 12.7], [-6.99, 10.0, 13.01], [-8.8, 8.84, 13.63], [0.0, 3.62, 13.63], [-10.61, 7.68, 14.25], [-9.56, 0.34, 14.57], [-8.89, 5.52, 14.62], [-6.99, 2.06, 14.8], [-9.93, 3.41, 14.93], [-5.96, 10.39, 15.11], [-6.63, 5.13, 15.16], [-7.68, 8.23, 15.48], [0.0, 7.07, 16.1], [-8.8, 1.85, 16.1], [-9.93, 5.91, 16.72], [-10.97, 9.01, 17.04], [-11.64, 3.75, 17.09], [-7.68, 0.29, 17.27], [-10.61, 1.64, 17.4], [-8.71, 8.62, 17.58], [-8.04, 3.37, 17.63], [-6.99, 6.47, 17.95], [-8.8, 5.3, 18.57], [0.0, 0.08, 18.57], [-10.61, 4.14, 19.19], [-9.56, 7.24, 19.51], [-8.89, 1.99, 19.56], [-6.99, 8.96, 19.74], [-9.93, 10.31, 19.87], [-5.96, 6.85, 20.05], [-6.63, 1.6, 20.1], [-7.68, 4.7, 20.42], [0.0, 3.54, 21.04], [-8.8, 8.75, 21.04], [-9.96, 2.36, 21.69], [-10.99, 5.44, 22.05], [-11.67, 0.23, 22.11], [-7.52, 7.2, 22.06], [-10.58, 8.6, 22.4], [-8.67, 5.2, 22.49], [-8.09, 10.31, 22.57], [-7.05, 2.92, 22.79], [-8.8, 1.8, 23.44], [-11.69, 6.95, 23.66], [-10.55, 0.72, 24.36], [-9.37, 3.6, 24.87], [-9.07, 8.98, 24.46], [-6.94, 5.32, 24.5], [-9.52, 6.7, 24.32], [-5.9, 3.26, 24.78], [-6.82, 8.59, 24.81], [-7.41, 1.26, 25.25], [-0.04, 10.41, 26.2], [-8.56, 5.46, 25.89], [-9.61, 9.83, 26.8], [-11.24, 2.14, 26.94], [-7.73, 4.03, 27.49], [-8.93, 1.99, 26.84], [-7.3, 3.85, 40.15], [-9.25, 6.46, 40.53], [-7.29, 6.46, 37.62], [-9.25, 3.85, 37.58], [-7.28, 3.84, 34.86], [-9.24, 6.45, 34.86], [-7.26, 6.53, 31.81], [-9.23, 3.86, 32.39], [-9.14, 4.82, 29.45], [-11.1, 6.28, 27.25], [-7.3, 9.07, 40.15], [-9.25, 1.24, 40.53], [-7.29, 1.24, 37.62], [-9.25, 9.07, 37.58], [-7.28, 9.06, 34.86], [-9.24, 1.24, 34.86], [-7.36, 1.3, 31.97], [-9.22, 9.1, 32.18], [-9.4, 8.95, 28.83], [-9.59, 1.55, 29.74], [-11.21, 3.85, 40.15], [-1.43, 6.46, 40.53], [-11.2, 6.46, 37.62], [-1.42, 3.85, 37.58], [-11.2, 3.84, 34.86], [-1.42, 6.45, 34.86], [-11.1, 6.49, 32.07], [-1.39, 3.81, 32.1], [-0.5, 3.44, 28.66], [-3.04, 5.67, 29.03], [-11.21, 9.07, 40.15], [-1.43, 1.24, 40.53], [-11.2, 1.24, 37.62], [-1.42, 9.07, 37.58], [-11.2, 9.06, 34.86], [-1.42, 1.24, 34.86], [-11.34, 1.18, 32.17], [-1.45, 9.05, 32.36], [-0.87, 7.82, 29.51], [-1.55, 0.47, 29.23], [-3.39, 3.85, 40.15], [-5.34, 6.46, 40.53], [-3.38, 6.46, 37.62], [-5.34, 3.85, 37.58], [-3.37, 3.84, 34.86], [-5.33, 6.45, 34.86], [-3.33, 6.42, 32.07], [-5.37, 3.86, 32.11], [-5.78, 4.18, 28.8], [-6.86, 7.21, 28.29], [-3.39, 9.07, 40.15], [-5.34, 1.24, 40.53], [-3.38, 1.24, 37.62], [-5.34, 9.07, 37.58], [-3.37, 9.06, 34.86], [-5.33, 1.24, 34.86], [-3.45, 1.23, 31.79], [-5.27, 9.07, 32.07], [-4.1, 8.79, 28.88], [-5.93, 0.99, 28.96]], "largest_force_eV_per_A": 0.079}, "notes_on_the_results": {"warnings": ["The slab of LaYO₃ carries a field, by which its levels are put 0.35 eV lower at the interface than in its middle. The values are less sure for that.", "The joined cell has rearranged, moving an atom of O in LaYO₃ by 1.9 Å and an atom of Te in ThTe by 2.8 Å, and another search could end elsewhere."]}, "run_times": ["structure search with the learned potential PET-MAD and D3 (220 atoms): 458 s on 16 vCPUs (AMD EPYC).", "r²SCAN+rVV10 potentials and edges of a bulk crystal in our DFT code (20 atoms): 8 s on 16 vCPUs (AMD EPYC).", "HSE06 band edges of a bulk crystal in our DFT code (20 atoms): 29 s on 60 vCPUs (AMD EPYC).", "r²SCAN+rVV10 relaxation of a slab in our DFT code, 3 runs (60 to 220 atoms): 142 to 3,571 s each on 16 vCPUs (AMD EPYC, Intel Xeon).", "r²SCAN+rVV10 single point of a slab in our DFT code (220 atoms): 622 s on 60 vCPUs (AMD EPYC).", "r²SCAN+rVV10 single point of a slab in our DFT code, 2 runs (60 to 160 atoms): 119 to 328 s each on 16 vCPUs (AMD EPYC)."]}